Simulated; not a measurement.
{"series": "Guests on Zn's site in MgZn3Se4 (P-43m)", "what_changes": "the guest", "about": "These values are gathered from the members' own records, and the series may have further members that aren't given here. A pair of members is compared in the methods that have both. The methods disagree on it if two put it in opposite orders, each by more than any stated margin, and it's otherwise too close to tell if one is within that margin. Signs are counted likewise. A percentage is null where the mean size is within the margin. Agreement between methods doesn't show that they're right.", "quantities": [{"quantity": "the donor level, at which it stops being positive, in eV below the conduction-band bottom", "methods_and_checks": ["Each member is one guest atom in a supercell at one k-point, corrected for the cell's size, and usually by a larger cell in r²SCAN, which in narrow gaps has four. With VASP its structures were searched for in PBEsol and relaxed in r²SCAN, with rVV10 where that is named. The hybrids HSE06 and DD-RSH-CAM, in our DFT code, start mainly from those and from each other's, and r²SCAN's levels are set against HSE06's band edges, so the three aren't independent. Spin–orbit coupling is left out. Where an element has several sites, members may be on different ones. A value that isn't settled is left out, and the members' own records have further doubts. On 104 measured levels r²SCAN was 14% of the gap off on average, which passed our mark. It missed on 3d metals on a site and in Ge. On 105 measured levels HSE06 was 13% of the gap off on average, which passed our mark. It missed on 3d metals on a site, on interstitials and in Ge. On 98 measured levels DD-RSH-CAM was 16% of the gap off on average, which passed our mark. It missed on 3d metals on a site, on interstitials, in Ge, on single acceptors, on interstitial hydrogen and on 3d metals. The tests of the method as it's run here weren't blind: the calculation, and our rules for which values count, were refined after results on those cases had been seen, though nothing was fitted to them. In earlier blind tests against measurement, all three passed our mark on hydrogen and missed it on single donors, and r²SCAN passed it on 3d metals and missed it on single acceptors. A level in the gap is never negative, so the tally of signs says nothing here."], "members": [{"member": "Li", "note": "It is (+1/−1) in DD-RSH-CAM. None is counted, though there may be one, in r²SCAN. It isn't settled in HSE06.", "DD-RSH-CAM": 2.87}, {"member": "Be", "note": "None was found in each method."}, {"member": "B", "note": "It is (+1/−1) in r²SCAN and DD-RSH-CAM. A hydrogen-like model gives it in HSE06.", "r²SCAN": 0.04, "HSE06": 0.03, "DD-RSH-CAM": 0.17}, {"member": "C", "r²SCAN": 1.26, "HSE06": 0.95, "DD-RSH-CAM": 1.32}, {"member": "Na", "note": "None is counted, though there may be one, in r²SCAN.", "HSE06": 2.61, "DD-RSH-CAM": 3.03}, {"member": "Al", "note": "A hydrogen-like model gives it in each method.", "r²SCAN": 0.03, "HSE06": 0.03, "DD-RSH-CAM": 0.03}, {"member": "Si", "note": "It is (+2/0) in HSE06 and DD-RSH-CAM. It isn't settled in r²SCAN.", "HSE06": 0.78, "DD-RSH-CAM": 1.11}, {"member": "P", "r²SCAN": 1.02, "HSE06": 0.99, "DD-RSH-CAM": 1.35}, {"member": "Ca", "note": "It is (+2/0) in DD-RSH-CAM. None was found in r²SCAN and HSE06.", "DD-RSH-CAM": 3.31}, {"member": "Sc", "note": "It rests on a trapped carrier's orbital in r²SCAN. It isn't settled in HSE06.", "r²SCAN": 0.33, "DD-RSH-CAM": 0.3}, {"member": "Ti", "r²SCAN": 0.93, "HSE06": 1.05, "DD-RSH-CAM": 1.6}, {"member": "V", "r²SCAN": 1.03, "HSE06": 1.22, "DD-RSH-CAM": 1.86}, {"member": "Cr", "r²SCAN": 1.72, "HSE06": 2.05, "DD-RSH-CAM": 2.86}, {"member": "Fe", "r²SCAN": 1.75, "HSE06": 2.21, "DD-RSH-CAM": 2.62}, {"member": "Co", "note": "None was found in HSE06 and DD-RSH-CAM. It has no larger supercell.", "r²SCAN": 2.58}, {"member": "Ni", "note": "None was found in HSE06 and DD-RSH-CAM.", "r²SCAN": 2.24}, {"member": "Cu", "note": "None was found in HSE06 and DD-RSH-CAM.", "r²SCAN": 2.32}, {"member": "Ga", "note": "It is (+1/−1) in DD-RSH-CAM. A hydrogen-like model gives it in HSE06. It isn't settled in r²SCAN.", "HSE06": 0.03, "DD-RSH-CAM": 0.22}, {"member": "Ge", "r²SCAN": 1.29, "HSE06": 1.25, "DD-RSH-CAM": 1.52}, {"member": "As", "r²SCAN": 0.89, "HSE06": 0.86, "DD-RSH-CAM": 1.23}, {"member": "Sr", "note": "It is (+2/0) in DD-RSH-CAM. None was found in r²SCAN and HSE06.", "DD-RSH-CAM": 3.22}, {"member": "Y", "note": "A hydrogen-like model gives it in each method.", "r²SCAN": 0.03, "HSE06": 0.03, "DD-RSH-CAM": 0.03}, {"member": "Zr", "r²SCAN": 0.23, "HSE06": 0.19, "DD-RSH-CAM": 0.58}, {"member": "Nb", "r²SCAN": 0.27, "HSE06": 0.32, "DD-RSH-CAM": 0.69}, {"member": "Mo", "r²SCAN": 0.94, "HSE06": 1.05, "DD-RSH-CAM": 1.52}, {"member": "Ru", "r²SCAN": 1.62, "HSE06": 1.81, "DD-RSH-CAM": 2.47}, {"member": "Rh", "r²SCAN": 2.05, "HSE06": 2.25, "DD-RSH-CAM": 3.0}, {"member": "Pd", "r²SCAN": 2.01, "HSE06": 2.22, "DD-RSH-CAM": 2.77}, {"member": "Ag", "note": "None is counted, though there may be one, in r²SCAN.", "HSE06": 2.47, "DD-RSH-CAM": 2.93}, {"member": "Cd", "note": "None was found in each method."}, {"member": "In", "note": "It is (+1/−1) in DD-RSH-CAM. A hydrogen-like model gives it in HSE06. It isn't settled in r²SCAN.", "HSE06": 0.03, "DD-RSH-CAM": 0.17}, {"member": "Sn", "r²SCAN": 1.08, "HSE06": 1.05, "DD-RSH-CAM": 1.34}, {"member": "Sb", "r²SCAN": 0.7, "HSE06": 0.68, "DD-RSH-CAM": 1.06}, {"member": "Ba", "note": "It rests on a trapped carrier's orbital in r²SCAN.", "r²SCAN": 2.39, "HSE06": 2.6, "DD-RSH-CAM": 3.03}, {"member": "La", "note": "A hydrogen-like model gives it in each method.", "r²SCAN": 0.03, "HSE06": 0.03, "DD-RSH-CAM": 0.03}, {"member": "Gd", "note": "A hydrogen-like model gives it in each method. Its 4f electrons are held in the core.", "r²SCAN": 0.03, "HSE06": 0.03, "DD-RSH-CAM": 0.03}, {"member": "Er", "note": "A hydrogen-like model gives it in each method. Its 4f electrons are held in the core.", "r²SCAN": 0.03, "HSE06": 0.03, "DD-RSH-CAM": 0.03}, {"member": "Hf", "note": "It isn't settled in HSE06.", "r²SCAN": 0.09, "DD-RSH-CAM": 0.12}, {"member": "Ta", "note": "It isn't settled in r²SCAN.", "HSE06": 0.03, "DD-RSH-CAM": 0.39}, {"member": "W", "r²SCAN": 0.59, "HSE06": 0.66, "DD-RSH-CAM": 1.09}, {"member": "Re", "note": "It rests on a trapped carrier's orbital in r²SCAN.", "r²SCAN": 0.74, "HSE06": 1.26, "DD-RSH-CAM": 1.88}, {"member": "Ir", "r²SCAN": 1.72, "HSE06": 1.81, "DD-RSH-CAM": 2.42}, {"member": "Pt", "r²SCAN": 1.82, "HSE06": 1.95, "DD-RSH-CAM": 2.42}, {"member": "Au", "note": "None is counted, though there may be one, in r²SCAN.", "HSE06": 2.49, "DD-RSH-CAM": 2.95}, {"member": "Bi", "note": "It rests on a trapped carrier's orbital in r²SCAN.", "r²SCAN": 0.7, "HSE06": 0.47, "DD-RSH-CAM": 0.84}], "agreement": {"margin": 0.05, "all methods": {"on_each_member's_sign": {"agree": 28, "disagree": 0, "too_close_to_tell": 9}, "on_each_pair's_order": {"agree": 560, "disagree": 25, "too_close_to_tell": 67}}, "HSE06 against DD-RSH-CAM": {"on_each_member's_sign": {"agree": 26, "disagree": 0, "too_close_to_tell": 9}, "on_each_pair's_order": {"agree": 531, "disagree": 4, "too_close_to_tell": 60}, "mean_difference": -0.373, "mean_absolute_difference_as_percent_of_the_mean_size": 25.8, "mean_absolute_difference_in_changes_between_members_as_percent_of_their_mean_size": 19.6}, "r²SCAN against DD-RSH-CAM": {"on_each_member's_sign": {"agree": 24, "disagree": 0, "too_close_to_tell": 6}, "on_each_pair's_order": {"agree": 373, "disagree": 22, "too_close_to_tell": 40}, "mean_difference": -0.428, "mean_absolute_difference_as_percent_of_the_mean_size": 32.1, "mean_absolute_difference_in_changes_between_members_as_percent_of_their_mean_size": 35.8}}}, {"quantity": "the acceptor level, at which it turns negative, in eV above the valence-band top", "methods_and_checks": ["Each member is one guest atom in a supercell at one k-point, corrected for the cell's size, and usually by a larger cell in r²SCAN, which in narrow gaps has four. With VASP its structures were searched for in PBEsol and relaxed in r²SCAN, with rVV10 where that is named. The hybrids HSE06 and DD-RSH-CAM, in our DFT code, start mainly from those and from each other's, and r²SCAN's levels are set against HSE06's band edges, so the three aren't independent. Spin–orbit coupling is left out. Where an element has several sites, members may be on different ones. A value that isn't settled is left out, and the members' own records have further doubts. On 104 measured levels r²SCAN was 14% of the gap off on average, which passed our mark. It missed on 3d metals on a site and in Ge. On 105 measured levels HSE06 was 13% of the gap off on average, which passed our mark. It missed on 3d metals on a site, on interstitials and in Ge. On 98 measured levels DD-RSH-CAM was 16% of the gap off on average, which passed our mark. It missed on 3d metals on a site, on interstitials, in Ge, on single acceptors, on interstitial hydrogen and on 3d metals. The tests of the method as it's run here weren't blind: the calculation, and our rules for which values count, were refined after results on those cases had been seen, though nothing was fitted to them. In earlier blind tests against measurement, all three passed our mark on hydrogen and missed it on single donors, and r²SCAN passed it on 3d metals and missed it on single acceptors. A level in the gap is never negative, so the tally of signs says nothing here."], "members": [{"member": "Li", "note": "It is (+1/−1) in DD-RSH-CAM. It rests on a trapped carrier's orbital in r²SCAN. It isn't settled in HSE06.", "r²SCAN": 0.4, "DD-RSH-CAM": 0.5}, {"member": "Be", "note": "None was found in each method."}, {"member": "B", "note": "It is (+1/−1) in r²SCAN and DD-RSH-CAM. None was found in HSE06.", "r²SCAN": 2.6, "DD-RSH-CAM": 3.2}, {"member": "C", "r²SCAN": 1.88, "HSE06": 1.82, "DD-RSH-CAM": 2.24}, {"member": "Na", "note": "It rests on a trapped carrier's orbital in r²SCAN.", "r²SCAN": 0.53, "HSE06": 0.2, "DD-RSH-CAM": 0.51}, {"member": "Al", "note": "None was found in each method."}, {"member": "Si", "note": "None is counted, though there may be one, in HSE06 and DD-RSH-CAM. It isn't settled in r²SCAN."}, {"member": "P", "r²SCAN": 2.15, "HSE06": 2.16, "DD-RSH-CAM": 2.61}, {"member": "Ca", "note": "None was found in r²SCAN and HSE06. None is counted, though there may be one, in DD-RSH-CAM."}, {"member": "Sc", "note": "None is counted, though there may be one, in each method."}, {"member": "Ti", "note": "None was found in each method."}, {"member": "V", "note": "None was found in HSE06 and DD-RSH-CAM. None is counted, though there may be one, in r²SCAN."}, {"member": "Cr", "r²SCAN": 2.21, "HSE06": 2.33, "DD-RSH-CAM": 3.05}, {"member": "Fe", "note": "None was found in each method."}, {"member": "Co", "note": "None was found in HSE06 and DD-RSH-CAM. It has no larger supercell.", "r²SCAN": 2.47}, {"member": "Ni", "note": "None was found in DD-RSH-CAM.", "r²SCAN": 2.04, "HSE06": 2.01}, {"member": "Cu", "r²SCAN": 0.99, "HSE06": 0.87, "DD-RSH-CAM": 1.99}, {"member": "Ga", "note": "It is (+1/−1) in DD-RSH-CAM. None is counted, though there may be one, in r²SCAN and HSE06.", "DD-RSH-CAM": 3.15}, {"member": "Ge", "note": "None was found in each method."}, {"member": "As", "r²SCAN": 2.28, "HSE06": 2.3, "DD-RSH-CAM": 2.75}, {"member": "Sr", "note": "None was found in each method."}, {"member": "Y", "note": "None was found in each method."}, {"member": "Zr", "note": "None was found in each method."}, {"member": "Nb", "note": "None was found in each method."}, {"member": "Mo", "r²SCAN": 2.51, "HSE06": 2.53, "DD-RSH-CAM": 2.91}, {"member": "Ru", "r²SCAN": 2.09, "HSE06": 2.06, "DD-RSH-CAM": 2.54}, {"member": "Rh", "r²SCAN": 2.15, "HSE06": 2.07, "DD-RSH-CAM": 2.49}, {"member": "Pd", "r²SCAN": 1.53, "HSE06": 1.4, "DD-RSH-CAM": 1.71}, {"member": "Ag", "note": "It rests on a trapped carrier's orbital in r²SCAN.", "r²SCAN": 0.86, "HSE06": 0.54, "DD-RSH-CAM": 0.78}, {"member": "Cd", "note": "None was found in each method."}, {"member": "In", "note": "It is (+1/−1) in DD-RSH-CAM. None is counted, though there may be one, in r²SCAN and HSE06.", "DD-RSH-CAM": 3.21}, {"member": "Sn", "note": "None was found in each method."}, {"member": "Sb", "r²SCAN": 2.48, "HSE06": 2.49, "DD-RSH-CAM": 2.94}, {"member": "Ba", "note": "None is counted, though there may be one, in each method."}, {"member": "La", "note": "None was found in each method."}, {"member": "Ce", "note": "None is counted, though there may be one, in each method."}, {"member": "Gd", "note": "None was found in each method. Its 4f electrons are held in the core."}, {"member": "Er", "note": "None was found in each method. Its 4f electrons are held in the core."}, {"member": "Hf", "note": "None was found in r²SCAN and DD-RSH-CAM. None is counted, though there may be one, in HSE06."}, {"member": "Ta", "note": "None was found in HSE06 and DD-RSH-CAM. None is counted, though there may be one, in r²SCAN."}, {"member": "W", "note": "None was found in HSE06. None is counted, though there may be one, in r²SCAN.", "DD-RSH-CAM": 3.11}, {"member": "Re", "note": "None was found in HSE06 and DD-RSH-CAM. It isn't settled in r²SCAN."}, {"member": "Ir", "r²SCAN": 2.33, "HSE06": 2.33, "DD-RSH-CAM": 2.8}, {"member": "Pt", "r²SCAN": 1.65, "HSE06": 1.62, "DD-RSH-CAM": 2.01}, {"member": "Au", "note": "It rests on a trapped carrier's orbital in r²SCAN.", "r²SCAN": 1.17, "HSE06": 0.89, "DD-RSH-CAM": 1.14}, {"member": "Bi", "note": "None is counted, though there may be one, in r²SCAN.", "HSE06": 2.6, "DD-RSH-CAM": 3.02}], "agreement": {"margin": 0.05, "all methods": {"on_each_member's_sign": {"agree": 19, "disagree": 0}, "on_each_pair's_order": {"agree": 152, "disagree": 6, "too_close_to_tell": 8}}, "r²SCAN against DD-RSH-CAM": {"on_each_member's_sign": {"agree": 17, "disagree": 0}, "on_each_pair's_order": {"agree": 124, "disagree": 6, "too_close_to_tell": 6}, "mean_difference": -0.374, "mean_absolute_difference_as_percent_of_the_mean_size": 18.3, "mean_absolute_difference_in_changes_between_members_as_percent_of_their_mean_size": 31.9}, "HSE06 against DD-RSH-CAM": {"on_each_member's_sign": {"agree": 16, "disagree": 0}, "on_each_pair's_order": {"agree": 109, "disagree": 3, "too_close_to_tell": 8}, "mean_difference": -0.455, "mean_absolute_difference_as_percent_of_the_mean_size": 20.5, "mean_absolute_difference_in_changes_between_members_as_percent_of_their_mean_size": 21.7}}}, {"quantity": "formation energy from the elements at 0 K, with the Fermi level in mid-gap, in eV", "methods_and_checks": ["The guest comes from its element at 0 K, and any atom that it replaces returns to its own, so no compound limits their chemical potentials. The Fermi level is in the middle of HSE06's gap, and each method has its own lowest charge there. The elements have r²SCAN's structures and magnetic orders in each method, but for weak moments and moves worth under 0.05 eV, and any change that r²SCAN found in a larger supercell is added in each. Unless it's noted otherwise, the r²SCAN and rev-vdW-DF2 values are VASP's, shifted by our DFT code's difference from it on single points in r²SCAN. The HSE06 value comes from the same code and supercells as its levels, with no dispersion forces. The rev-vdW-DF2 value comes from single points in VASP on r²SCAN's structures and spins, at each charge within 0.5 eV of the lowest in r²SCAN. HSE06's and rev-vdW-DF2's formation energies haven't been checked against measurements."], "members": [{"member": "Li", "r²SCAN": -0.36, "HSE06": -0.17, "rev-vdW-DF2": -0.37}, {"member": "Be", "r²SCAN": 0.05, "HSE06": 0.07, "rev-vdW-DF2": -0.14}, {"member": "B", "r²SCAN": 2.6, "HSE06": 2.52, "rev-vdW-DF2": 2.17}, {"member": "C", "note": "The charge in mid-gap is +1 in r²SCAN, +1 in HSE06, 0 in rev-vdW-DF2.", "r²SCAN": 6.74, "HSE06": 6.77, "rev-vdW-DF2": 6.11}, {"member": "Na", "r²SCAN": 0.26, "HSE06": 0.57, "rev-vdW-DF2": 0.45}, {"member": "Al", "r²SCAN": -0.48, "HSE06": -0.45, "rev-vdW-DF2": -0.53}, {"member": "Si", "HSE06": 2.04}, {"member": "P", "r²SCAN": 3.56, "HSE06": 3.74, "rev-vdW-DF2": 2.99}, {"member": "Ca", "r²SCAN": -1.81, "HSE06": -1.54, "rev-vdW-DF2": -1.62}, {"member": "Sc", "note": "HSE06's value rests on elemental Sc, and a hybrid is poorly suited to a metal with partly filled d bands.", "r²SCAN": -1.9, "HSE06": -1.82, "rev-vdW-DF2": -1.67}, {"member": "Ti", "note": "HSE06's value rests on elemental Ti, and a hybrid is poorly suited to a metal with partly filled d bands.", "r²SCAN": -0.28, "HSE06": -0.47, "rev-vdW-DF2": 0.03}, {"member": "V", "note": "HSE06's value rests on elemental V, and a hybrid is poorly suited to a metal with partly filled d bands.", "r²SCAN": 0.45, "HSE06": -0.11, "rev-vdW-DF2": 1.03}, {"member": "Cr", "note": "HSE06's value rests on elemental Cr, and a hybrid is poorly suited to a magnetic metal.", "r²SCAN": 1.05, "HSE06": 0.65, "rev-vdW-DF2": 1.61}, {"member": "Fe", "note": "HSE06's value rests on elemental Fe, and a hybrid is poorly suited to a magnetic metal.", "r²SCAN": 1.16, "HSE06": 0.36, "rev-vdW-DF2": 1.56}, {"member": "Co", "note": "HSE06's value rests on elemental Co, and a hybrid is poorly suited to a magnetic metal. It has no larger supercell.", "r²SCAN": 1.15, "HSE06": 0.22, "rev-vdW-DF2": 1.73}, {"member": "Ni", "note": "HSE06's value rests on elemental Ni, and a hybrid is poorly suited to a magnetic metal.", "r²SCAN": 1.52, "HSE06": 0.85, "rev-vdW-DF2": 1.88}, {"member": "Cu", "r²SCAN": 1.64, "HSE06": 1.47, "rev-vdW-DF2": 1.47}, {"member": "Ga", "r²SCAN": 0.31, "HSE06": 0.3, "rev-vdW-DF2": 0.26}, {"member": "Ge", "note": "The charge in mid-gap is +1 in r²SCAN, +1 in HSE06, 0 in rev-vdW-DF2.", "r²SCAN": 2.29, "HSE06": 2.37, "rev-vdW-DF2": 1.84}, {"member": "As", "r²SCAN": 2.87, "HSE06": 3.03, "rev-vdW-DF2": 2.34}, {"member": "Sr", "r²SCAN": -1.48, "HSE06": -1.21, "rev-vdW-DF2": -1.25}, {"member": "Y", "note": "HSE06's value rests on elemental Y, and a hybrid is poorly suited to a metal with partly filled d bands.", "r²SCAN": -2.09, "HSE06": -1.96, "rev-vdW-DF2": -1.77}, {"member": "Zr", "note": "HSE06's value rests on elemental Zr, and a hybrid is poorly suited to a metal with partly filled d bands.", "r²SCAN": -0.21, "HSE06": -0.05, "rev-vdW-DF2": -0.02}, {"member": "Nb", "note": "HSE06's value rests on elemental Nb, and a hybrid is poorly suited to a metal with partly filled d bands.", "r²SCAN": 1.43, "HSE06": 1.42, "rev-vdW-DF2": 1.93}, {"member": "Mo", "note": "HSE06's value rests on elemental Mo, and a hybrid is poorly suited to a metal with partly filled d bands.", "r²SCAN": 2.95, "HSE06": 2.91, "rev-vdW-DF2": 3.39}, {"member": "Ru", "note": "The charge in mid-gap is 0 in r²SCAN, 0 in HSE06, +1 in rev-vdW-DF2. HSE06's value rests on elemental Ru, and a hybrid is poorly suited to a metal with partly filled d bands.", "r²SCAN": 3.25, "HSE06": 2.77, "rev-vdW-DF2": 3.65}, {"member": "Rh", "note": "HSE06's value rests on elemental Rh, and a hybrid is poorly suited to a metal with partly filled d bands.", "r²SCAN": 2.48, "HSE06": 2.03, "rev-vdW-DF2": 2.82}, {"member": "Pd", "note": "HSE06's value rests on elemental Pd, and a hybrid is poorly suited to a metal with partly filled d bands.", "r²SCAN": 2.56, "HSE06": 2.35, "rev-vdW-DF2": 2.52}, {"member": "Ag", "r²SCAN": 1.8, "HSE06": 1.81, "rev-vdW-DF2": 1.77}, {"member": "Cd", "r²SCAN": 0.21, "HSE06": 0.34, "rev-vdW-DF2": 0.31}, {"member": "In", "r²SCAN": 0.29, "HSE06": 0.44, "rev-vdW-DF2": 0.46}, {"member": "Sn", "r²SCAN": 1.93, "HSE06": 2.09, "rev-vdW-DF2": 1.66}, {"member": "Sb", "r²SCAN": 2.62, "HSE06": 2.81, "rev-vdW-DF2": 2.28}, {"member": "Ba", "r²SCAN": -1.1, "HSE06": -0.83, "rev-vdW-DF2": -0.88}, {"member": "La", "note": "HSE06's value rests on elemental La, and a hybrid is poorly suited to a metal with partly filled d bands.", "r²SCAN": -1.94, "HSE06": -1.79, "rev-vdW-DF2": -1.53}, {"member": "Ce", "r²SCAN": -1.76, "rev-vdW-DF2": -0.99}, {"member": "Gd", "note": "The 4f electrons of Gd are held in the core, in the metal too, which may move all these values alike by some tenths of an eV. Its 4f electrons are held in the core.", "r²SCAN": -2.01, "HSE06": -1.86, "rev-vdW-DF2": -1.61}, {"member": "Er", "note": "The 4f electrons of Er are held in the core, in the metal too, which may move all these values alike by some tenths of an eV. Its 4f electrons are held in the core.", "r²SCAN": -2.04, "HSE06": -1.89, "rev-vdW-DF2": -1.66}, {"member": "Hf", "note": "HSE06's value rests on elemental Hf, and a hybrid is poorly suited to a metal with partly filled d bands.", "r²SCAN": -0.13, "HSE06": 0.0, "rev-vdW-DF2": 0.06}, {"member": "Ta", "note": "The charge in mid-gap is +1 in r²SCAN, +1 in HSE06, +2 in rev-vdW-DF2. HSE06's value rests on elemental Ta, and a hybrid is poorly suited to a metal with partly filled d bands.", "r²SCAN": 2.17, "HSE06": 2.22, "rev-vdW-DF2": 2.55}, {"member": "W", "note": "The charge in mid-gap is +2 in r²SCAN, +1 in HSE06, +2 in rev-vdW-DF2. HSE06's value rests on elemental W, and a hybrid is poorly suited to a metal with partly filled d bands.", "r²SCAN": 4.06, "HSE06": 4.16, "rev-vdW-DF2": 4.2}, {"member": "Re", "note": "HSE06's value rests on elemental Re, and a hybrid is poorly suited to a metal with partly filled d bands.", "r²SCAN": 4.47, "HSE06": 4.37, "rev-vdW-DF2": 4.55}, {"member": "Ir", "note": "HSE06's value rests on elemental Ir, and a hybrid is poorly suited to a metal with partly filled d bands.", "r²SCAN": 3.62, "HSE06": 3.38, "rev-vdW-DF2": 3.88}, {"member": "Pt", "note": "HSE06's value rests on elemental Pt, and a hybrid is poorly suited to a metal with partly filled d bands.", "r²SCAN": 3.01, "HSE06": 2.84, "rev-vdW-DF2": 3.0}, {"member": "Au", "r²SCAN": 2.43, "HSE06": 2.4, "rev-vdW-DF2": 2.32}, {"member": "Bi", "r²SCAN": 2.07, "HSE06": 2.28, "rev-vdW-DF2": 1.86}], "agreement": {"margin": 0.1, "all methods": {"on_each_member's_sign": {"agree": 40, "disagree": 1, "too_close_to_tell": 4}, "on_each_pair's_order": {"agree": 878, "disagree": 51, "too_close_to_tell": 61}}, "HSE06 against r²SCAN": {"on_each_member's_sign": {"agree": 40, "disagree": 1, "too_close_to_tell": 3}, "on_each_pair's_order": {"agree": 879, "disagree": 17, "too_close_to_tell": 50}, "mean_difference": -0.0405, "mean_absolute_difference_as_percent_of_the_mean_size": 11.2, "mean_absolute_difference_in_changes_between_members_as_percent_of_their_mean_size": 13.3}, "rev-vdW-DF2 against r²SCAN": {"on_each_member's_sign": {"agree": 41, "disagree": 0, "too_close_to_tell": 4}, "on_each_pair's_order": {"agree": 911, "disagree": 25, "too_close_to_tell": 54}, "mean_difference": 0.116, "mean_absolute_difference_as_percent_of_the_mean_size": 15.9, "mean_absolute_difference_in_changes_between_members_as_percent_of_their_mean_size": 16.3}}}, {"quantity": "its charge with the Fermi level in mid-gap", "methods_and_checks": ["Each member is one guest atom in a supercell at one k-point, corrected for the cell's size, and usually by a larger cell in r²SCAN, which in narrow gaps has four. With VASP its structures were searched for in PBEsol and relaxed in r²SCAN, with rVV10 where that is named. The hybrids HSE06 and DD-RSH-CAM, in our DFT code, start mainly from those and from each other's, and r²SCAN's levels are set against HSE06's band edges, so the three aren't independent. Spin–orbit coupling is left out. Where an element has several sites, members may be on different ones. A value that isn't settled is left out, and the members' own records have further doubts. On 104 measured levels r²SCAN was 14% of the gap off on average, which passed our mark. It missed on 3d metals on a site and in Ge. On 105 measured levels HSE06 was 13% of the gap off on average, which passed our mark. It missed on 3d metals on a site, on interstitials and in Ge. On 98 measured levels DD-RSH-CAM was 16% of the gap off on average, which passed our mark. It missed on 3d metals on a site, on interstitials, in Ge, on single acceptors, on interstitial hydrogen and on 3d metals. The tests of the method as it's run here weren't blind: the calculation, and our rules for which values count, were refined after results on those cases had been seen, though nothing was fitted to them. In earlier blind tests against measurement, all three passed our mark on hydrogen and missed it on single donors, and r²SCAN passed it on 3d metals and missed it on single acceptors. In the tallies, a charge of 0 or two equal charges count as too close to tell."], "members": [{"member": "Li", "r²SCAN": -1.0, "HSE06": -1.0, "DD-RSH-CAM": -1.0}, {"member": "Be", "r²SCAN": 0.0, "HSE06": 0.0, "DD-RSH-CAM": 0.0}, {"member": "B", "r²SCAN": 1.0, "HSE06": 1.0, "DD-RSH-CAM": 1.0}, {"member": "C", "r²SCAN": 1.0, "HSE06": 1.0, "DD-RSH-CAM": 1.0}, {"member": "Na", "r²SCAN": -1.0, "HSE06": -1.0, "DD-RSH-CAM": -1.0}, {"member": "Al", "r²SCAN": 1.0, "HSE06": 1.0, "DD-RSH-CAM": 1.0}, {"member": "Si", "HSE06": 2.0, "DD-RSH-CAM": 2.0}, {"member": "P", "r²SCAN": 1.0, "HSE06": 1.0, "DD-RSH-CAM": 1.0}, {"member": "Ca", "r²SCAN": 0.0, "HSE06": 0.0, "DD-RSH-CAM": 0.0}, {"member": "Sc", "r²SCAN": 1.0, "HSE06": 1.0, "DD-RSH-CAM": 1.0}, {"member": "Ti", "r²SCAN": 1.0, "HSE06": 1.0, "DD-RSH-CAM": 1.0}, {"member": "V", "r²SCAN": 1.0, "HSE06": 1.0, "DD-RSH-CAM": 0.0}, {"member": "Cr", "r²SCAN": 0.0, "HSE06": 0.0, "DD-RSH-CAM": 0.0}, {"member": "Fe", "r²SCAN": 0.0, "HSE06": 0.0, "DD-RSH-CAM": 0.0}, {"member": "Co", "note": "It has no larger supercell.", "r²SCAN": 0.0, "HSE06": 0.0, "DD-RSH-CAM": 0.0}, {"member": "Ni", "r²SCAN": 0.0, "HSE06": 0.0, "DD-RSH-CAM": 0.0}, {"member": "Cu", "r²SCAN": -1.0, "HSE06": -1.0, "DD-RSH-CAM": 0.0}, {"member": "Ga", "r²SCAN": 1.0, "HSE06": 1.0, "DD-RSH-CAM": 1.0}, {"member": "Ge", "r²SCAN": 1.0, "HSE06": 1.0, "DD-RSH-CAM": 1.0}, {"member": "As", "r²SCAN": 1.0, "HSE06": 1.0, "DD-RSH-CAM": 1.0}, {"member": "Sr", "r²SCAN": 0.0, "HSE06": 0.0, "DD-RSH-CAM": 0.0}, {"member": "Y", "r²SCAN": 1.0, "HSE06": 1.0, "DD-RSH-CAM": 1.0}, {"member": "Zr", "r²SCAN": 2.0, "HSE06": 2.0, "DD-RSH-CAM": 2.0}, {"member": "Nb", "r²SCAN": 1.0, "HSE06": 1.0, "DD-RSH-CAM": 1.0}, {"member": "Mo", "r²SCAN": 1.0, "HSE06": 1.0, "DD-RSH-CAM": 1.0}, {"member": "Ru", "r²SCAN": 0.0, "HSE06": 0.0, "DD-RSH-CAM": 0.0}, {"member": "Rh", "r²SCAN": 0.0, "HSE06": 0.0, "DD-RSH-CAM": 0.0}, {"member": "Pd", "r²SCAN": 0.0, "HSE06": 0.0, "DD-RSH-CAM": 0.0}, {"member": "Ag", "r²SCAN": -1.0, "HSE06": -1.0, "DD-RSH-CAM": -1.0}, {"member": "Cd", "r²SCAN": 0.0, "HSE06": 0.0, "DD-RSH-CAM": 0.0}, {"member": "In", "r²SCAN": 1.0, "HSE06": 1.0, "DD-RSH-CAM": 1.0}, {"member": "Sn", "r²SCAN": 1.0, "HSE06": 1.0, "DD-RSH-CAM": 2.0}, {"member": "Sb", "r²SCAN": 1.0, "HSE06": 1.0, "DD-RSH-CAM": 1.0}, {"member": "Ba", "r²SCAN": 0.0, "HSE06": 0.0, "DD-RSH-CAM": 0.0}, {"member": "La", "r²SCAN": 1.0, "HSE06": 1.0, "DD-RSH-CAM": 1.0}, {"member": "Ce", "r²SCAN": 1.0}, {"member": "Gd", "note": "Its 4f electrons are held in the core.", "r²SCAN": 1.0, "HSE06": 1.0, "DD-RSH-CAM": 1.0}, {"member": "Er", "note": "Its 4f electrons are held in the core.", "r²SCAN": 1.0, "HSE06": 1.0, "DD-RSH-CAM": 1.0}, {"member": "Hf", "r²SCAN": 2.0, "HSE06": 2.0, "DD-RSH-CAM": 2.0}, {"member": "Ta", "r²SCAN": 1.0, "HSE06": 1.0, "DD-RSH-CAM": 1.0}, {"member": "W", "r²SCAN": 2.0, "HSE06": 1.0, "DD-RSH-CAM": 1.0}, {"member": "Re", "r²SCAN": 1.0, "HSE06": 1.0, "DD-RSH-CAM": 0.0}, {"member": "Ir", "r²SCAN": 0.0, "HSE06": 0.0, "DD-RSH-CAM": 0.0}, {"member": "Pt", "r²SCAN": 0.0, "HSE06": 0.0, "DD-RSH-CAM": 0.0}, {"member": "Au", "r²SCAN": -1.0, "HSE06": -1.0, "DD-RSH-CAM": -1.0}, {"member": "Bi", "r²SCAN": 1.0, "HSE06": 1.0, "DD-RSH-CAM": 1.0}], "agreement": {"all methods": {"on_each_member's_sign": {"agree": 28, "disagree": 0, "too_close_to_tell": 17}, "on_each_pair's_order": {"agree": 584, "disagree": 1, "too_close_to_tell": 405}}, "HSE06 against r²SCAN": {"on_each_member's_sign": {"agree": 30, "disagree": 0, "too_close_to_tell": 14}, "on_each_pair's_order": {"agree": 589, "disagree": 0, "too_close_to_tell": 357}, "mean_difference": -0.0227, "mean_absolute_difference_as_percent_of_the_mean_size": 3.0, "mean_absolute_difference_in_changes_between_members_as_percent_of_their_mean_size": 5.4}, "DD-RSH-CAM against r²SCAN": {"on_each_member's_sign": {"agree": 27, "disagree": 0, "too_close_to_tell": 17}, "on_each_pair's_order": {"agree": 545, "disagree": 1, "too_close_to_tell": 400}, "mean_difference": -0.0227, "mean_absolute_difference_as_percent_of_the_mean_size": 15.2, "mean_absolute_difference_in_changes_between_members_as_percent_of_their_mean_size": 26.1}}}, {"quantity": "the distance from the guest to its nearest atom at that charge, in Å", "methods_and_checks": ["It is VASP's, in the first supercell, after a search in PBEsol, and wasn't checked against measurement. Each functional relaxes from the last one's structure, and stops once it's predicted to gain under 8 meV more (16 in r²SCAN, after its first step), so distances may be a few hundredths of an Å off its own minimum, or still the last one's."], "members": [{"member": "Li", "r²SCAN": 2.5}, {"member": "Be", "r²SCAN": 2.29}, {"member": "B", "r²SCAN": 2.13}, {"member": "C", "r²SCAN": 1.98}, {"member": "Na", "r²SCAN": 2.7}, {"member": "Al", "r²SCAN": 2.41}, {"member": "P", "r²SCAN": 2.51}, {"member": "Ca", "r²SCAN": 2.75}, {"member": "Sc", "r²SCAN": 2.57}, {"member": "Ti", "r²SCAN": 2.5}, {"member": "V", "r²SCAN": 2.46}, {"member": "Cr", "r²SCAN": 2.52}, {"member": "Fe", "r²SCAN": 2.47}, {"member": "Co", "note": "It has no larger supercell.", "r²SCAN": 2.44}, {"member": "Ni", "r²SCAN": 2.41}, {"member": "Cu", "r²SCAN": 2.41}, {"member": "Ga", "r²SCAN": 2.43}, {"member": "Ge", "r²SCAN": 2.56}, {"member": "As", "r²SCAN": 2.61}, {"member": "Sr", "r²SCAN": 2.88}, {"member": "Y", "r²SCAN": 2.71}, {"member": "Zr", "r²SCAN": 2.55}, {"member": "Nb", "r²SCAN": 2.56}, {"member": "Mo", "r²SCAN": 2.53}, {"member": "Ru", "r²SCAN": 2.56}, {"member": "Rh", "r²SCAN": 2.52}, {"member": "Pd", "r²SCAN": 2.52}, {"member": "Ag", "r²SCAN": 2.62}, {"member": "Cd", "r²SCAN": 2.62}, {"member": "In", "r²SCAN": 2.57}, {"member": "Sn", "r²SCAN": 2.71}, {"member": "Sb", "r²SCAN": 2.75}, {"member": "Ba", "r²SCAN": 3.01}, {"member": "La", "r²SCAN": 2.84}, {"member": "Ce", "r²SCAN": 2.81}, {"member": "Gd", "note": "Its 4f electrons are held in the core.", "r²SCAN": 2.73}, {"member": "Er", "note": "Its 4f electrons are held in the core.", "r²SCAN": 2.68}, {"member": "Hf", "r²SCAN": 2.53}, {"member": "Ta", "r²SCAN": 2.54}, {"member": "W", "r²SCAN": 2.44}, {"member": "Re", "r²SCAN": 2.44}, {"member": "Ir", "r²SCAN": 2.51}, {"member": "Pt", "r²SCAN": 2.49}, {"member": "Au", "r²SCAN": 2.61}, {"member": "Bi", "r²SCAN": 2.79}]}]}